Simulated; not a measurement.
{"subject": "Segregation of Ti to the Σ13 (31-40)[0001] symmetric tilt boundary of Ru (hcp)", "series": ["Guests at the Σ13 (31-40)[0001] symmetric tilt boundary of Ru (hcp), in which the guest changes", "Ti at the grain boundaries of Ru (hcp), in which the boundary changes", "Ti at the Σ13 (31-40)[0001] symmetric tilt boundary of hcp metals, in which the host changes"], "method": "Plane-wave PAW r²SCAN, at a cutoff of 450 eV, with no spin–orbit coupling, zero-point energy or entropy. The periodic cell has 144 sites and one guest for every 0.83 nm² of the boundary, 8.5 Å from its images. Its size is fixed, and its second boundary, whose atoms are held, is 12.0 Å away. The learned potential PET-MAD proposed forms at the boundary from 26 starts. r²SCAN relaxed 6 of those forms, mostly the likeliest to be lowest. The perfect crystal, in a cell of 96 sites, was searched likewise. The starts had the guest both on sites and in holes, and an atom that it replaces goes to the perfect crystal. A guest beside a vacancy wasn't tried, and a large one may lie lower there. Relaxations ran to 0.015 eV/Å, looser than the program's default, on 5 k-points with a Gaussian smearing of 0.25 eV. Each energy is a single point on 30 k-points, at a smearing of 0.15 eV, with a search for lower electronic states, extrapolated to no smearing. In those the program solves a few k-points and interpolates to the rest, which isn't its default, and the search's trials take a coarser mesh. The other cells' meshes are about as dense. The other methods are such single points on r²SCAN's lowest structures, scaled to their own volume of Ru: PBEsol (360 eV, lengths × 0.9954) and RPBE (360 eV, lengths × 1.0116). Neighbours are an element's atoms up to 1.25 times as far as its nearest. A segregation energy is a form's energy less that of the guest's lowest form in the perfect crystal, so a negative one means that the boundary binds it. Whether the guest would dissolve or precipitate isn't tested.", "known_errors": "In our tests on 14 cases in metals, twice the area moved the lowest segregation energy by 0.04 eV on average (6% of the mean size, and at most 0.20 eV), and the change in the work of separation by 0.05 eV on average (5% of the mean size, and at most 0.39 eV). Harder searches on other potentials found a form over 0.05 eV lower, in the bulk or at the boundary, in none of 40 random cases, and on the faces in 1 of 40.", "lab_check": "This sort missed its lab check, of segregation energies in metals. Differences between guests' enthalpies in one metal were off by 0.43 eV, or 139% of their measured size. The median of three of our higher-energy boundaries stood for a polycrystal. Ours is the lowest site's energy at 0 K, while a measurement is made hot, and averages over many sites.", "clean_boundary": {"method": "r²SCAN", "crystal": "hcp", "sigma": 13, "disorientation_deg": 27.8, "work_of_separation_J_m2": 5.06, "roomiest_hole_radius_A": 1.99, "roomiest_hole_radius_in_the_bulk_A": 1.89, "repeat_in_coincidence_cells": 1, "found_by": "A search of 13,219 trials on interatomic potentials, ranked by the learned PET-MAD, varied the grains' slide, the boundary's number of atoms and its repeat, at the crystal's composition. r²SCAN relaxed the lowest candidates, and this is the lowest of those that ended soundly, or the simplest that ties with it."}, "in_the_perfect_crystal": [{"form": "in place of Ru", "r²SCAN": {"site_without_the_guest": {"neighbours": "12 Ru at a mean 2.67 Å", "Voronoi_volume_A3": 13.5}, "guest_to_neighbours_A": {"Ru": [2.66, 2.66, 2.66, 2.66, 2.66, 2.66, 2.72, 2.73, 2.73, 2.73, 2.73, 2.73]}, "guest_Voronoi_volume_A3": 13.8, "largest_move_of_the_host_A": 0.02, "guest_Bader_charge_e": 1.45, "guest_Hirshfeld_moment_muB": 0.0}, "PBEsol": {"guest_Hirshfeld_moment_muB": 0.0}, "RPBE": {"guest_Hirshfeld_moment_muB": 0.0}}], "at_the_boundary": [{"form": "in place of Ru, 1.0 Å from the plane (the roomiest site)", "such_places_per_nm2": 4.81, "r²SCAN": {"site_without_the_guest": {"neighbours": "13 Ru at a mean 2.85 Å", "Voronoi_volume_A3": 15.9}, "guest_to_neighbours_A": {"Ru": [2.65, 2.7, 2.81, 2.81, 2.82, 2.82, 2.83, 2.83, 2.88, 3.01, 3.01, 3.1, 3.13, 3.25]}, "guest_Voronoi_volume_A3": 16.2, "largest_move_of_the_host_A": 0.05, "guest_Bader_charge_e": 1.48, "guest_Hirshfeld_moment_muB": 0.0, "segregation_energy_eV": -0.81}, "PBEsol": {"guest_Hirshfeld_moment_muB": 0.0}, "RPBE": {"guest_Hirshfeld_moment_muB": 0.0}}, {"form": "in place of Ru, 0.9 Å from the plane", "such_places_per_nm2": 4.81, "r²SCAN": {"site_without_the_guest": {"neighbours": "11 Ru at a mean 2.75 Å", "Voronoi_volume_A3": 14.9}, "guest_to_neighbours_A": {"Ru": [2.44, 2.64, 2.64, 2.75, 2.75, 2.83, 2.84, 2.84, 2.89, 2.93, 2.94, 3.01]}, "guest_Voronoi_volume_A3": 15.1, "largest_move_of_the_host_A": 0.06, "guest_Bader_charge_e": 1.43, "guest_Hirshfeld_moment_muB": 0.0, "segregation_energy_eV": -0.47}}, {"form": "in place of Ru, 2.5 Å from the plane", "such_places_per_nm2": 4.81, "r²SCAN": {"site_without_the_guest": {"neighbours": "11 Ru at a mean 2.68 Å", "Voronoi_volume_A3": 14.3}, "guest_to_neighbours_A": {"Ru": [2.54, 2.66, 2.7, 2.7, 2.7, 2.7, 2.74, 2.74, 2.81, 2.87, 2.89]}, "guest_Voronoi_volume_A3": 14.9, "largest_move_of_the_host_A": 0.09, "guest_Bader_charge_e": 1.47, "guest_Hirshfeld_moment_muB": 0.0, "segregation_energy_eV": -0.46}}, {"form": "in place of Ru, 2.2 Å from the plane", "such_places_per_nm2": 4.81, "r²SCAN": {"site_without_the_guest": {"neighbours": "12 Ru at a mean 2.73 Å", "Voronoi_volume_A3": 14.2}, "guest_to_neighbours_A": {"Ru": [2.57, 2.64, 2.67, 2.67, 2.7, 2.7, 2.71, 2.72, 2.83, 2.89, 2.91, 3.03]}, "guest_Voronoi_volume_A3": 14.6, "largest_move_of_the_host_A": 0.08, "guest_Bader_charge_e": 1.46, "guest_Hirshfeld_moment_muB": 0.0, "segregation_energy_eV": -0.37}}, {"form": "in place of Ru, 1.8 Å from the plane (the tightest site)", "such_places_per_nm2": 4.81, "r²SCAN": {"site_without_the_guest": {"neighbours": "11 Ru at a mean 2.64 Å", "Voronoi_volume_A3": 13.3}, "guest_to_neighbours_A": {"Ru": [2.38, 2.55, 2.59, 2.62, 2.62, 2.69, 2.73, 2.73, 2.79, 2.79, 2.89]}, "guest_Voronoi_volume_A3": 13.7, "largest_move_of_the_host_A": 0.07, "guest_Bader_charge_e": 1.42, "guest_Hirshfeld_moment_muB": 0.0, "segregation_energy_eV": -0.33}}, {"form": "in place of Ru, 0.6 Å from the plane", "such_places_per_nm2": 4.81, "r²SCAN": {"site_without_the_guest": {"neighbours": "9 Ru at a mean 2.60 Å", "Voronoi_volume_A3": 13.9}, "guest_to_neighbours_A": {"Ru": [2.37, 2.49, 2.53, 2.63, 2.63, 2.68, 2.68, 2.68, 2.84]}, "guest_Voronoi_volume_A3": 14.1, "largest_move_of_the_host_A": 0.06, "guest_Bader_charge_e": 1.4, "guest_Hirshfeld_moment_muB": 0.0, "segregation_energy_eV": -0.27}}], "lowest_form": {"segregation_energy_eV": {"r²SCAN": -0.81, "PBEsol": -0.87, "RPBE": -0.79}, "agreement": "The methods agree on the sign. In r²SCAN, PBEsol and RPBE the boundary binds the guest. They span 0.08 eV, or 9% of the largest."}, "cohesion": {"method": "The cell is parted at the weakest cut that was found for the clean boundary (others may be as weak) by 13 Å of vacuum, with a dipole correction, and relaxed. The change in the work of separation is the guest's energy on the faces less that in its lowest form at the boundary (Rice and Wang's measure), so a positive one strengthens it and a negative one embrittles it. This is ideal brittle parting, with no plasticity, and it matters only as far as the guest gathers there. r²SCAN relaxed 4 of the potential's forms on the faces.", "lab_check": "This sort passed its lab check, of the sign of a guest's effect on cohesion in metals. Most of those measurements are loose, and the size of the change is unchecked.", "doubts": ["Some of these results are doubtful; see the notes after them."], "with_the_guest_in_its_lowest_form_on_or_just_under_either_face": {"form": "in place of Ru, 0.2 Å beneath the outermost plane of a face", "r²SCAN": {"site_without_the_guest": {"neighbours": "7 Ru at a mean 2.63 Å"}, "guest_to_neighbours_A": {"Ru": [2.55, 2.62, 2.62, 2.63, 2.7, 2.7, 2.81]}, "largest_move_of_the_host_A": 0.08, "guest_Bader_charge_e": 1.31, "guest_Hirshfeld_moment_muB": 0.03, "change_in_work_function_eV": -0.17, "segregation_energy_eV": -0.81}, "PBEsol": {"guest_Hirshfeld_moment_muB": 0.0}, "RPBE": {"guest_Hirshfeld_moment_muB": 0.0}, "change_in_work_of_separation_eV_per_guest": {"r²SCAN": 0.0, "PBEsol": -0.18, "RPBE": -0.02}, "at_this_coverage": {"r²SCAN": {"J_m2": 0.0, "percent_of_the_clean_work": 0.0}}, "agreement": "In PBEsol it lowers the work of separation of the boundary. In r²SCAN and RPBE the value is within 0.05 eV of zero. They span 0.18 eV, or 100% of the largest."}, "with_the_guest_left_where_that_cut_finds_it": {"form": "in place of Ru, 0.7 Å beneath the outermost plane of a face, though open to the vacuum", "r²SCAN": {"site_without_the_guest": {"neighbours": "8 Ru at a mean 2.64 Å"}, "guest_to_neighbours_A": {"Ru": [2.62, 2.62, 2.64, 2.64, 2.7, 2.73, 2.73, 2.76]}, "largest_move_of_the_host_A": 0.06, "guest_Bader_charge_e": 1.37, "guest_Hirshfeld_moment_muB": 0.07, "change_in_work_function_eV": -0.1, "segregation_energy_eV": -0.65}, "PBEsol": {"guest_Hirshfeld_moment_muB": 0.0}, "RPBE": {"guest_Hirshfeld_moment_muB": 0.0}, "change_in_work_of_separation_eV_per_guest": {"r²SCAN": 0.17, "PBEsol": 0.08, "RPBE": 0.19}, "at_this_coverage": {"r²SCAN": {"J_m2": 0.03, "percent_of_the_clean_work": 0.6}}, "agreement": "The methods agree on the sign. In r²SCAN, PBEsol and RPBE it raises the work of this parting, which isn't the easiest. They span 0.11 eV, or 58% of the largest."}, "notes_on_the_results": {"doubts": ["In r²SCAN and RPBE, on the faces, the cell without the guest is magnetic, which may be an artefact."]}}, "structure": {"about": "The lowest form at the boundary, relaxed in r²SCAN, in Å, from the guest outwards. The boundary is normal to z.", "cell": [[8.525, 0.0, 0.0], [4.262, 9.75, 0.0], [0.0, 0.0, 23.99]], "atoms": "Ti 0.00 0.00 0.00; Ru 0.00 -2.65 0.07; Ru 0.00 2.28 1.44; Ru -2.15 0.78 1.63; Ru 2.15 0.78 1.63; Ru -2.14 1.10 -1.47; Ru 2.14 1.10 -1.47; Ru -2.16 -1.47 -1.08; Ru 2.16 -1.47 -1.08; Ru 0.00 2.61 -1.21; Ru -2.13 -1.68 1.31; Ru 2.13 -1.68 1.31; Ru 0.00 -1.84 -2.50; Ru 0.00 0.75 -3.04; Ru 0.00 0.41 3.23; Ru 0.00 -2.19 2.69; Ru -2.12 3.19 0.18; Ru 2.12 3.19 0.18; Ru -2.13 -0.71 -3.58; Ru 2.13 -0.71 -3.58; Ru 4.26 0.01 -0.24; Ru -2.13 -1.04 3.78; Ru 2.13 -1.04 3.78; Ru -2.13 -4.13 -0.12; Ru 2.14 -4.12 -0.12; Ru -2.14 3.45 2.57; Ru 2.14 3.45 2.57; Ru 0.00 -4.51 -1.74; Ru -2.13 -3.36 -2.84; Ru 2.13 -3.36 -2.84; Ru -2.13 3.80 -2.29; Ru 2.13 3.80 -2.29; Ru -2.13 1.89 -4.12; Ru 2.13 1.89 -4.12; Ru -4.26 -2.64 0.09; Ru 0.00 3.05 3.99; Ru 4.26 2.28 1.41; Ru 2.13 1.55 4.33; Ru -2.13 1.55 4.33; Ru 0.00 3.39 -3.79; Ru 0.00 -4.84 1.75; Ru 4.26 2.64 -1.21; Ru 0.00 -1.11 -5.08; Ru 2.12 -3.72 2.97; Ru -2.13 -3.72 2.97; Ru 4.26 0.75 -3.01; Ru -4.26 -1.86 -2.50; Ru 4.26 0.40 3.25; Ru 0.00 -1.46 5.28; Ru -4.26 -2.21 2.71; Ru 0.00 -3.75 -4.33; Ru 0.00 1.50 -5.63; Ru 0.00 1.15 5.83; Ru 0.00 -4.09 4.50; Ru 2.13 -2.62 -5.43; Ru -2.13 -2.62 -5.43; Ru -4.26 -4.51 -1.74; Ru -2.13 0.02 -6.18; Ru 2.13 0.02 -6.18; Ru 4.26 3.05 3.99; Ru 4.26 3.39 -3.79; Ru -4.26 -4.82 1.74; Ru 2.13 -2.96 5.61; Ru -2.13 -2.97 5.61; Ru -4.26 -1.12 -5.08; Ru 2.13 -0.34 6.37; Ru -2.13 -0.34 6.37; Ru -2.13 4.18 5.07; Ru 2.13 4.18 5.07; Ru -4.26 -1.46 5.28; Ru -2.13 4.52 -4.88; Ru 2.13 4.52 -4.88; Ru -4.26 -3.75 -4.34; Ru 4.26 1.50 -5.63; Ru 4.26 1.15 5.82; Ru -4.26 -4.09 4.49; Ru 2.13 2.63 -6.72; Ru -2.13 2.63 -6.72; Ru 0.00 -3.02 -6.93; Ru 0.00 3.78 6.57; Ru -2.13 2.27 6.93; Ru 2.13 2.27 6.93; Ru 0.00 4.13 -6.39; Ru 0.00 -0.38 -7.68; Ru 0.00 -3.36 7.12; Ru 0.00 -0.73 7.88; Ru 0.00 2.21 -8.21; Ru 2.13 -1.88 -8.02; Ru -2.13 -1.88 -8.02; Ru 0.00 1.87 8.42; Ru -4.26 -3.02 -6.93; Ru 4.26 3.78 6.57; Ru 4.26 4.13 -6.39; Ru 2.13 -2.23 8.21; Ru -2.13 -2.23 8.21; Ru -4.26 -0.38 -7.68; Ru -4.26 -3.36 7.12; Ru -4.26 -0.73 7.88; Ru 2.13 -4.49 -7.51; Ru -2.13 -4.49 -7.51; Ru 2.13 0.77 -8.77; Ru -2.13 0.77 -8.77; Ru 2.13 0.40 9.00; Ru -2.13 0.40 9.00; Ru -2.13 -4.84 7.67; Ru 2.13 -4.84 7.67; Ru 4.26 2.21 -8.21; Ru 4.26 1.87 8.42; Ru 0.00 -2.27 -9.43; Ru 0.00 -2.65 9.70; Ru 2.13 3.38 -9.29; Ru -2.13 3.38 -9.29; Ru 2.13 3.00 9.51; Ru -2.13 3.00 9.51; Ru 0.00 4.51 9.17; Ru 0.00 -4.86 -9.03; Ru 0.00 0.39 -10.38; Ru 0.00 0.02 10.53; Ru -4.26 -2.27 -9.43; Ru 2.13 -1.09 -10.58; Ru -2.13 -1.09 -10.58; Ru -4.26 -2.65 9.70; Ru 0.00 2.83 -10.68; Ru 4.26 4.51 9.17; Ru 2.13 -1.49 10.78; Ru -2.13 -1.49 10.78; Ru -4.26 -4.86 -9.03; Ru 2.13 -3.73 -10.27; Ru -2.13 -3.73 -10.27; Ru 0.00 2.61 10.92; Ru 4.26 0.39 -10.38; Ru 2.13 -4.10 10.26; Ru -2.13 -4.10 10.26; Ru 4.26 0.02 10.53; Ru 4.26 2.83 -10.68; Ru 0.00 -2.04 -11.81; Ru 2.13 1.14 11.76; Ru -2.13 1.14 11.76; Ru 4.26 2.61 10.92; Ru 2.13 3.78 -11.92; Ru -2.13 3.78 -11.92; Ru 0.00 -4.48 11.87; Ru -4.26 -2.04 -11.81; Ru -4.26 -4.48 11.87"}, "run_times": ["relaxations with the learned potential PET-MAD, which propose the guest's sites, 3 runs (96 to 144 atoms): 69 to 136 s each on 16 vCPUs (AMD EPYC).", "r²SCAN relaxation, 12 runs (96 to 144 atoms): 79 to 929 s each on 8 vCPUs (AMD EPYC, Intel Xeon).", "r²SCAN single point, with a search for lower electronic states, in the DFT code, 2 runs (96 atoms): 659 to 1,084 s each on 8 vCPUs (AMD EPYC).", "PBEsol stresses of the perfect crystal, for its lattice, in the DFT code (2 atoms): 13 s on 16 vCPUs (AMD EPYC).", "PBEsol single point, with a search for lower electronic states, in the DFT code, 2 runs (96 atoms): 295 to 542 s each on 8 vCPUs (AMD EPYC).", "RPBE stresses of the perfect crystal, for its lattice, in the DFT code (2 atoms): 13 s on 16 vCPUs (AMD EPYC).", "RPBE single point, with a search for lower electronic states, in the DFT code, 2 runs (96 atoms): 255 to 546 s each on 8 vCPUs (AMD EPYC).", "r²SCAN single point, with a search for lower electronic states, in the DFT code, 7 runs (144 atoms): 825 to 1,332 s each on 16 vCPUs (AMD EPYC, Intel Xeon).", "PBEsol single point, with a search for lower electronic states, in the DFT code, 5 runs (144 atoms): 22 to 41 s each on one H200.", "RPBE single point, with a search for lower electronic states, in the DFT code, 5 runs (144 atoms): 23 to 84 s each on one H200.", "r²SCAN relaxation, 6 runs (144 to 145 atoms): 29 to 73 s each on one H200.", "r²SCAN relaxation, in which at least one calculation stopped for want of memory, 2 runs: 472 to 618 s each on 16 vCPUs (AMD EPYC, Intel Xeon).", "r²SCAN single point, with a search for lower electronic states, in the DFT code, 3 runs (144 atoms): 160 to 205 s each on one H200."]}